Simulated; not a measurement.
{"formula": "Fr3KH4", "space_group": "Cmmm", "property": "effective masses", "method": {"name": "r²SCAN+rVV10 without spin–orbit coupling or phonons, as the bare bands' conductivity masses, averaged over each edge's carriers at 300 K", "program": "The DFT code and BoltzTraP2 26.3.1", "known_error": "In our tests against HSE06 with spin–orbit coupling, r²SCAN's mean masses were 8% off for the electrons of 12 semiconductors and 13% off for the holes of nine, which were mostly too light."}, "notes": ["A carrier's mass is the harmonic mean over directions.", "The distance to the next band is the least at one k-point, among the states within 0.1 eV of the edge.", "Spin–orbit coupling on its heavy atoms can change the masses markedly.", "Coordinates of k are in the reciprocal axes of the conventional cell.", "The remaining notes are on the crystal's structure and ground state.", "Nearly all the compounds of Fr from which the hull is built are copies of like elements' compounds, so a missing competing phase is likelier than usual.", "The gap in r²SCAN+rVV10 is typically 20 to 30% too narrow, by our tests."], "structure": {"cell": {"a": 8.86, "b": 12.485, "c": 4.394}, "sites": [["Fr", "2a", 0, 0, 0], ["Fr", "4f", 0.25, 0.25, 0.5], ["K", "2b", 0.5, 0, 0], ["H", "4h", 0.2702, 0, 0.5], ["H", "4i", 0, 0.263, 0]], "relaxed_in": "r²SCAN+rVV10", "starting_structure": "a guess, made by putting other elements into another crystal's structure, with its cell estimated from like compounds, by learned potentials and a fit to DFT's volumes"}, "values": {"electron_mass_mₑ": 0.45, "electron_masses_by_direction_mₑ": {"along a": 0.43, "along c": 0.45, "along b": 0.46}, "electron_density_of_states_mass_mₑ": 0.44, "effective_density_of_conduction_states_at_300_K_per_cm3": 7.4e+18, "conduction_bottom_at": "Γ", "distance_to_the_next_conduction_band_eV": 0.48, "hole_mass_mₑ": 0.69, "hole_masses_by_direction_mₑ": {"along a": 0.56, "along c": 0.56, "along b": 1.3}, "hole_density_of_states_mass_mₑ": 1.1, "effective_density_of_valence_states_at_300_K_per_cm3": 2.8e+19, "valence_top_at": "zone-boundary point k = (0, 1, 0.5)", "distance_to_the_next_valence_band_eV": 0.17}, "ground_state": {"method": "r²SCAN+rVV10", "program": "dft", "energy_above_hull_meV_per_atom": 25, "magnetic_order": "none"}, "notes_on_the_results": {"notes": ["The valence band comes within 0.02 eV of its top at Γ too."]}, "run_times": {"this_property": ["r²SCAN+rVV10 single point with band energies (8 atoms, 48 k-points, bands at 48 k-points): 22 s on 4 vCPUs (Intel Xeon).", "r²SCAN+rVV10 single point with band energies, 4 runs (8 atoms, 48 k-points): from 14 s (bands at 203 k-points) to 31 s (bands at 320 k-points) on 16 vCPUs (Intel Xeon), summing to 85 s.", "BoltzTraP2, band interpolation and Boltzmann transport (8 atoms, 4 bands, 396 irreducible k-points): 3 s on 4 vCPUs (Intel Xeon).", "Together these used 24 vCPU-minutes."]}}